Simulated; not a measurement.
{"property": "local vibrational modes of a defect", "host": "bixbyite In₂O₃", "formula": "In2O3", "defect": "Al on a site of In paired with C on a site of O", "symbol": "Al_In–C_O", "charge": "+2", "space_group_of_the_host": "Ia-3", "series": ["Local modes of C on a site of O paired with another defect, in bixbyite In₂O₃", "Local modes of Al_In–C_O in bixbyite In₂O₃, by charge", "Local modes of Al_In–C_O(+2) across hosts"], "method": "Every value is calculated by DFT, and not measured, in the plane-wave PAW program VASP 6.6.1, and is in the meta-GGA r²SCAN unless it's under another method's name. The cell has 80 sites, on the lattice of r²SCAN in our DFT code, with one mean-value k-point, a cutoff of 500 eV and the PAW files Al, C_GW_new, In_d and O_GW_new. Its charge has a uniform background, and its forces no correction for that. Each run began with a rough one in PBEsol, from neutral atoms, whose mismatch in charge can set off a BRMIX warning there. The form and spin that it starts from were the lowest at this charge in HSE06, in a search of many sites, shapes and spins in our DFT code, on an earlier build, in which this charge is stable for some Fermi levels. That leaves out states whose carrier spreads into the host's bands. Such a search misses a lower form in about 4% of cases. r²SCAN relaxed that start, and moved each light atom (C#2 and Al#1) by ±0.02 Å along three axes. The other force constants began as the perfect supercell's in r²SCAN, with guessed springs for new bonds. Those that a local mode needs were then calculated, by further moves along it, until at least 95% of it lay along calculated moves. That analysis is by our own code. To compare methods, the screened hybrid HSE06 and the GGAs PBEsol and RPBE were each set to relax the defect in that cell, and to move it there along the highest of those modes, up to three (only the highest of a degenerate set), allowing for a small change in their shape. All keep that one lattice. Each method's own would change its values. There is no dispersion term, spin–orbit coupling, temperature or zero-point expansion of the lattice.", "lab_check": "For modes of heavier atoms, r²SCAN passed a check against 45 measured lines in semiconductors, with none in an oxide. It found no mode for one. Its harmonic values of the rest were 2.0% off on average and 9% at worst, and its changes between defects in one host were 8% off, with the right sign in 269 of the 270 that were over 3%. HSE06 was about 2% off, and PBEsol and RPBE 3 to 4% too low. Over both H and heavier atoms, 45 isotope shifts were 4.6% off. Most of the measured lines were read in abstracts, reviews and tables, and no mode in a gap of the host's bands was among them.", "known_error": "In 95 defects in oxides, nitrides and other crystals with wide gaps, a cell of about twice this size changed local modes by 0.5% on average and 2.6% at most, but for one that relaxed otherwise. A 2×2×2 k-mesh changed those of about 120 defects by 0.2% on average and 3% at most. Harder PAW files at 950 eV changed 115 defects' modes by 0.5% on average and 7% at most. Moving every atom changed three defects' by at most 0.2%. A mode near a band's edge can count as local in one cell and not in another, and one can be missed if it's weakly localised, above all in a gap, or if it lies mostly on a displaced neighbour. Under 1,000 cm⁻¹ HSE06's values, which come from its forces, are now and then rough. ", "definitions": "A local mode here lies outside the perfect crystal's phonon bands (over 1% above their top, or in a gap and 2.5% clear of them), and has at least 30% of its kinetic energy on the light atoms and their neighbours. The defect's other atoms may have modes of their own, which are given apart, and only where they were calculated and lie over 2% above the bands. The point group is that of the atoms within about 3 Å of the defect, to 0.05 Å. Modes that it makes degenerate are given as one, at their mean, since the cell's shape and its k-points can split them, and can lower the point group too. Wavenumbers are harmonic unless they're called anharmonic, and are for each element's commonest isotope. Whether a mode shows in infrared absorption or Raman scattering isn't calculated. A light atom's force constants and own wavenumbers are with every other atom held, along its three principal axes, and aren't lines of a spectrum. Its quartiles are those of the wavenumbers among which its kinetic energy along that axis is shared once all atoms move. Inside the host's bands these are rough, since they rest mostly on the perfect crystal's force constants, and are no sharp lines. A small v is a vacancy.", "notes": ["The perfect host's force constants were calculated with the PAW file In_d_GW in place of In_d.", "In the search r²SCAN preferred a somewhat different structure, so in r²SCAN this one may be metastable."], "structure_in_r²SCAN": {"shape": "One Al lies 0.80 Å from a 6-fold site of In, with 3 O at 1.77 to 1.78 Å, 1 C at 1.91 Å and 2 In at 2.85 to 2.86 Å. One C lies between the sites, with 2 O at 1.28 Å and 1 Al at 1.91 Å. A 4-fold site of O is empty, 2.43 Å from the Al and 2.81 Å from the C. Those two atoms are 1.91 Å apart.", "point_group": "C1", "atoms_Å": {"Al#1": "0.000 0.000 0.000", "C#2": "1.872 -0.246 -0.299", "O#3": "2.509 -1.029 0.493", "O#4": "2.476 0.440 -1.202", "O#5": "-0.157 1.127 1.356", "O#6": "-0.494 1.031 -1.363", "O#7": "-0.486 -1.515 0.804", "In#8": "-1.544 2.393 0.101", "In#9": "-1.572 -0.213 2.380"}, "largest_force_left_eV/Å": 0.005}, "electrons_in_r²SCAN": {"net_spin_μB": 0, "least_gap_within_one_spin_at_the_k_point_eV": 1.07, "energies_of_other_net_spins_above_it_unrelaxed_eV": {"2 μB": 0.89}}, "top_of_the_host's_phonon_bands_in_r²SCAN": "628 cm⁻¹, from the force constants of a perfect cell of 160 sites. Those lack the long-range field of the longest longitudinal optical waves, which may lie higher, or in a gap. Without that field a gap among the optical bands can also close, and a mode in it then isn't listed.", "local_modes": [{"r²SCAN_wavenumber_cm⁻¹": 1398, "degeneracy": 1, "lies": "123% above the host's phonon bands", "shares_of_its_kinetic_energy": {"C#2": 0.62, "O#3": 0.19, "O#4": 0.18}, "moves_for_a_longest_of_1": {"Al#1": "-0.10 0.01 0.02", "C#2": "0.99 -0.12 -0.10", "O#3": "-0.31 0.27 -0.24", "O#4": "-0.29 -0.19 0.30"}, "changes_of_bonds_with_those_moves": {"C#2–O#3": -0.97, "C#2–O#4": -0.92, "Al#1–C#2": 1.1}, "direction_of_C#2's_move": "9° from a ⟨100⟩ direction", "isotopes_in_r²SCAN": [{"change": "¹³C in place of ¹²C at C#2", "wavenumber_cm⁻¹": 1364, "shift_cm⁻¹": -33.4}], "by_method_cm⁻¹": {"r²SCAN": 1398, "HSE06": 1442, "PBEsol": 1371, "RPBE": 1360}, "methods'_range_as_%_of_their_mean": 5.9}, {"r²SCAN_wavenumber_cm⁻¹": 1368, "degeneracy": 1, "lies": "118% above the host's phonon bands", "motion": "C#2 moves to and fro between O#3 and O#4, lengthening one distance as it shortens the other: an asymmetric stretch.", "shares_of_its_kinetic_energy": {"C#2": 0.68, "O#4": 0.16, "O#3": 0.15}, "moves_for_a_longest_of_1": {"C#2": "-0.01 -0.65 0.76", "O#3": "-0.21 0.25 -0.24", "O#4": "0.21 0.21 -0.30"}, "changes_of_bonds_with_those_moves": {"C#2–O#3": -1.27, "C#2–O#4": 1.31}, "direction_of_C#2's_move": "4° from a ⟨110⟩ direction", "isotopes_in_r²SCAN": [{"change": "¹³C in place of ¹²C at C#2", "wavenumber_cm⁻¹": 1332, "shift_cm⁻¹": -36.2}], "by_method_cm⁻¹": {"r²SCAN": 1368, "HSE06": 1431, "PBEsol": 1385, "RPBE": 1348}, "methods'_range_as_%_of_their_mean": 6.0}, {"r²SCAN_wavenumber_cm⁻¹": 814, "degeneracy": 1, "lies": "30% above the host's phonon bands", "shares_of_its_kinetic_energy": {"O#4": 0.34, "O#3": 0.33, "C#2": 0.2, "Al#1": 0.12}, "moves_for_a_longest_of_1": {"Al#1": "-0.42 0.11 0.14", "C#2": "0.86 -0.17 -0.16", "O#3": "0.08 -0.62 0.76", "O#4": "0.05 0.66 -0.75", "O#5": "0.01 -0.13 -0.14", "O#6": "0.04 -0.02 0.03", "O#7": "0.04 0.05 -0.02"}, "changes_of_bonds_with_those_moves": {"C#2–O#3": 0.46, "C#2–O#4": 0.48, "Al#1–C#2": 1.34, "Al#1–O#5": -0.4, "Al#1–O#6": -0.12, "Al#1–O#7": -0.15, "Al#1–In#8": -0.33, "Al#1–In#9": -0.34}, "isotopes_in_r²SCAN": [{"change": "¹³C in place of ¹²C at C#2", "wavenumber_cm⁻¹": 808, "shift_cm⁻¹": -6.7}], "by_method_cm⁻¹": {"r²SCAN": 814, "HSE06": 824, "PBEsol": 793, "RPBE": 796}, "methods'_range_as_%_of_their_mean": 3.9}, {"r²SCAN_wavenumber_cm⁻¹": 751, "degeneracy": 1, "lies": "20% above the host's phonon bands", "shares_of_its_kinetic_energy": {"Al#1": 0.45, "O#6": 0.28, "O#7": 0.24}, "moves_for_a_longest_of_1": {"Al#1": "0.01 -0.70 0.69", "C#2": "-0.02 0.04 -0.03", "O#5": "-0.01 -0.11 -0.09", "O#6": "-0.26 0.55 -0.79", "O#7": "0.26 0.81 -0.37"}, "changes_of_bonds_with_those_moves": {"Al#1–O#5": -0.21, "Al#1–O#6": 1.94, "Al#1–O#7": -1.83, "Al#1–In#8": 0.59, "Al#1–In#9": -0.63}, "direction_of_Al#1's_move": "1° from a ⟨110⟩ direction"}, {"r²SCAN_wavenumber_cm⁻¹": 730, "degeneracy": 1, "lies": "16% above the host's phonon bands", "motion": "It mainly stretches O#5–Al#1.", "shares_of_its_kinetic_energy": {"O#5": 0.71, "Al#1": 0.2}, "moves_for_a_longest_of_1": {"Al#1": "0.03 -0.31 -0.27", "C#2": "0.14 -0.01 -0.01", "O#3": "-0.02 -0.08 0.09", "O#4": "-0.02 0.08 -0.10", "O#5": "0.11 0.70 0.71", "O#6": "-0.02 0.03 -0.11", "O#7": "0.00 -0.04 -0.05"}, "changes_of_bonds_with_those_moves": {"Al#1–O#5": 1.38, "Al#1–O#7": -0.12, "Al#1–In#8": 0.29, "Al#1–In#9": 0.23}, "direction_of_Al#1's_move": "5° from a ⟨110⟩ direction", "isotopes_in_r²SCAN": [{"change": "¹⁸O in place of ¹⁶O at O#5", "wavenumber_cm⁻¹": 701, "shift_cm⁻¹": -29.2}]}, {"r²SCAN_wavenumber_cm⁻¹": 656, "degeneracy": 1, "lies": "4% above the host's phonon bands, but so near them that the longest longitudinal optical waves, which the cell lacks, may reach it", "shares_of_its_kinetic_energy": {"O#7": 0.38, "O#6": 0.33, "Al#1": 0.11}, "moves_for_a_longest_of_1": {"Al#1": "0.28 0.21 0.22", "C#2": "0.10 -0.07 -0.07", "O#3": "-0.03 -0.02 0.08", "O#4": "-0.04 0.08 -0.03", "O#5": "0.04 0.07 0.04", "O#6": "-0.24 0.35 -0.83", "O#7": "-0.34 -0.92 0.21"}, "changes_of_bonds_with_those_moves": {"Al#1–O#5": -0.2, "Al#1–O#6": 1.02, "Al#1–O#7": 1.13}}, {"r²SCAN_wavenumber_cm⁻¹": 277, "degeneracy": 1, "lies": "in the gap between the host's phonon bands, from 259 to 290 cm⁻¹", "shares_of_its_kinetic_energy": {"In#8": 0.18, "O#5": 0.1, "Al#1": 0.1, "O#7": 0.06, "O#3": 0.04, "O#6": 0.04, "C#2": 0.03}, "moves_for_a_longest_of_1": {"Al#1": "0.21 -0.73 0.02", "C#2": "0.25 -0.56 -0.29", "O#3": "0.56 -0.25 -0.17", "O#4": "0.24 0.12 0.24", "O#5": "0.75 -0.66 0.02", "O#6": "-0.15 -0.57 0.21", "O#7": "0.20 -0.60 0.43", "In#8": "-0.27 0.42 -0.05", "In#9": "-0.11 -0.09 0.06"}, "changes_of_bonds_with_those_moves": {"Al#1–In#8": 1.23, "Al#1–In#9": 0.16}, "isotopes_in_r²SCAN": [{"change": "¹³C in place of ¹²C at C#2", "wavenumber_cm⁻¹": 277, "shift_cm⁻¹": -0.4}]}], "light_atoms_in_r²SCAN": [{"atom": "C#2", "neighbours_Å": {"O#3": 1.283, "O#4": 1.284, "Al#1": 1.912}, "principal_axes": [{"axis": "-0.98 0.09 0.15", "force_constant_eV/Å²": 60.0, "own_wavenumber_cm⁻¹": 1166, "quartiles_cm⁻¹": [810, 1400, 1400]}, {"axis": "0.06 -0.66 0.75", "force_constant_eV/Å²": 57.5, "own_wavenumber_cm⁻¹": 1142, "quartiles_cm⁻¹": [400, 1370, 1370]}, {"axis": "0.17 0.75 0.64", "force_constant_eV/Å²": 8.52, "own_wavenumber_cm⁻¹": 439, "quartiles_cm⁻¹": [330, 490, 500]}]}, {"atom": "Al#1", "neighbours_Å": {"O#5": 1.77, "O#6": 1.779, "O#7": 1.783, "C#2": 1.912, "In#8": 2.85, "In#9": 2.86}, "principal_axes": [{"axis": "-0.02 -0.73 0.68", "force_constant_eV/Å²": 31.4, "own_wavenumber_cm⁻¹": 562, "quartiles_cm⁻¹": [280, 500, 750]}, {"axis": "0.85 -0.37 -0.37", "force_constant_eV/Å²": 28.4, "own_wavenumber_cm⁻¹": 535, "quartiles_cm⁻¹": [280, 510, 570]}, {"axis": "0.52 0.57 0.63", "force_constant_eV/Å²": 18.7, "own_wavenumber_cm⁻¹": 434, "quartiles_cm⁻¹": [190, 270, 630]}]}], "bonds_by_method_Å": {"mean from C#2 to O#3 and O#4": {"r²SCAN": 1.284, "HSE06": 1.276, "PBEsol": 1.285, "RPBE": 1.291}, "mean from Al#1 to O#5, O#6 and O#7": {"r²SCAN": 1.777, "HSE06": 1.78, "PBEsol": 1.783, "RPBE": 1.789}}, "host_crystal": {"primitive_cell_Å": ["5.0785 5.0785 5.0785", "5.0785 -5.0785 -5.0785", "-5.0785 5.0785 -5.0785"], "supercell_matrices": {"80 sites": [[1, 0, 1], [0, 1, 1], [-1, -1, 0]]}}, "run_times": ["r²SCAN relaxation, force constants and local modes, in VASP, in the small cell (80 atoms): 8,449 s on 16 vCPUs (Intel Xeon).", "HSE06 relaxation and displacements, in VASP, in the small cell (80 atoms): 6,254 s on 32 vCPUs (AMD EPYC).", "PBEsol relaxation and displacements, in VASP, in the small cell (80 atoms): 544 s on 16 vCPUs (AMD EPYC).", "RPBE relaxation and displacements, in VASP, in the small cell (80 atoms): 517 s on 16 vCPUs (AMD EPYC).", "r²SCAN single point at another spin, in VASP, in the small cell (80 atoms): 211 s on 16 vCPUs (AMD EPYC)."]}